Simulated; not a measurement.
{"material": "P-3m1 Hf₂N₂S(0001) on Fm-3m MgO(100)", "family": "junctions of semiconductors and insulators", "design": {"substrate": "MgO", "film": "Hf2N2S", "fit": 1}, "method": "One abrupt interface between two stoichiometric slabs in vacuum, at 0 K, with the film strained to the substrate. Indices are on the axes of each space group's standard setting. Each crystal was relaxed beforehand in r²SCAN+rVV10 in VASP. The learned potential PET-MAD ranked its faces and endings, and with D3 chose the arrangement, and but for magnetic metals and some other magnets set the film's thinning and inner displacements and each slab's far face, which DFT holds as they are. r²SCAN+rVV10 in our DFT code (PAW, 480 eV, dipole correction) relaxed up to 6 Å on each side of the interface, and the same atoms of each slab alone, for up to three pairs of endings. The values are those of the pair with the highest work of separation less the cost of its two cuts, which is the potential's less what the bare slabs gain in DFT. Band edges are those of the unstrained bulk crystals in HSE06, plus any spin–orbit shift from r²SCAN in VASP, lined up by the atoms' potentials in each slab's middle, and followed to the interface along any field there.", "check_against_measurements": {"summary": "The valence offsets were compared with published measurements on 103 pairs, whatever face was measured, and the conduction offsets on 40, many of them derived from measured gaps. They were 0.91 and 0.93 eV off (root mean square). Half of the valence offsets were within 0.38 eV, but 19 missed by over 1 eV, and the worst by 3.9 eV. Sorted afterwards, those with a face that is said to be made neutral by a partly filled plane, or with a warning of a field, did no better than predicting no change, and those with a gap of over 6 eV were about 1.2 eV off. The work and the dipole are unchecked. About a fifth of the library was added after this comparison: most of its magnets, ordered alloys and semimetals, every crystal of over 24 atoms, and those with Pr, Nd or a noble gas.", "properties": {"valence offset": {"bar": "missed, with a mean error in a change of 0.92 eV, against a bar of 0.35 and 1.76 for predicting no change", "least_change_taken_as_resolved": "0.95 eV"}, "conduction offset": {"bar": "missed, with a mean error in a change of 0.70 eV, against a bar of 0.35 and 1.42 for predicting no change", "least_change_taken_as_resolved": "0.95 eV"}}}, "known_limit": "Our DFT code often warns that a k-mesh, which is shifted off Γ, lacks the crystal's symmetry. For 107 bulk crystals with that warning, the HSE06 gaps were within 0.1 eV of VASP's. Its effect on the slabs is untested.", "warnings": ["Nothing tests how far the two crystals would react in time, or whether this interface could be grown. Other faces, endings or oxygen contents can give very different values."], "substrate": {"formula": "MgO", "space_group": "Fm-3m", "lattice_lengths_A": [4.185, 4.185, 4.185], "face": "(100)", "cells_in_the_ending": 1, "outer_planes_before_relaxing": "MgO, MgO at 2.1 Å", "on_the_relaxed_bare_face": "each element's outermost atom lies at a depth of 0.0 Å for O and 0.0 Å for Mg", "hse06_gap_eV": 6.69, "r2scan_rvv10_gap_without_spin_orbit_coupling_eV": 5.78, "spin_orbit_coupling_included": false, "bare_ionisation_energy_eV": 6.3, "bare_electron_affinity_eV": -0.39}, "film": {"formula": "Hf2N2S", "space_group": "P-3m1", "lattice_lengths_A": [3.571, 3.571, 6.394], "face": "(0001)", "cells_in_the_ending": 1, "outer_planes_before_relaxing": "N, Hf at 0.4 Å, S at 2.3 Å", "on_the_relaxed_bare_face": "each element's outermost atom lies at a depth of 0.0 Å for N, 0.6 Å for Hf and 2.5 Å for S", "note": "The lattice lengths are the unstrained crystal's, and the bare levels the strained film's.", "hse06_gap_eV": 1.75, "r2scan_rvv10_gap_without_spin_orbit_coupling_eV": 1.18, "spin_orbit_coupling_included": true, "bare_ionisation_energy_eV": 6.09, "bare_electron_affinity_eV": 4.34}, "fit": "5 cells of Hf₂N₂S(0001) on 6 of MgO(100), with [1-100] along [011], in 52.5 Å² and 208 atoms; the film is strained by −0.6% and −4.3% in the plane and +1.8% along its normal", "values": {"valence_offset_eV": 1.71, "conduction_offset_eV": -3.23, "work_of_separation_J_per_m2": 0.96, "shortest_distance_across_A": 2.1, "interface_dipole_eV": 1.51, "alignment": "straddling (type I), with the lower conduction edge in Hf₂N₂S and the higher valence edge in Hf₂N₂S"}, "standard_errors": {}, "definitions": {"valence_offset_eV": "The film's valence edge less the substrate's.", "conduction_offset_eV": "The film's conduction edge less the substrate's.", "work_of_separation_J_per_m2": "The energy to part the interface into two relaxed slabs, with the film still strained.", "shortest_distance_across_A": "The shortest distance between an atom of the substrate and one of the film.", "interface_dipole_eV": "How far joining raises the film's levels against the substrate's, from where a common vacuum level puts them."}, "search": ["the learned potential PET-MAD, with D3's dispersion, relaxed 32 placings, and has a work of separation of 1.16 J/m² for this one", "MgO ends, before relaxing and in one cell of its face, in MgO, MgO at 2.1 Å", "Hf₂N₂S ends, before relaxing and in one cell of its face, in N, Hf at 0.4 Å, S at 2.3 Å"], "other_endings": [], "bonding": "shortest distance across 2.10 Å (Hf–O, the film's atom first); contacts within 1.17 times their covalent radii and 0.7 Å of both atoms' shortest: Hf–O 1.9 per nm² at 2.10 Å, N–Mg 3.8 per nm² at 2.31 Å, Hf–Mg 3.8 per nm² at 3.38 Å", "structure": {"cell_A": [[-5.918, 0.0, 0.0], [-2.959, -8.877, 0.0], [0.0, 0.0, 57.6]], "symbols": "Mg O Mg O Mg O Mg O Mg O Mg O Mg O Mg O Mg O Mg O Mg O Mg O Mg O Mg O Mg O Mg O Mg O Mg O Mg O Mg O Mg O Mg O Mg O Mg O Mg O Mg O Mg O Mg O Mg O Mg O Mg O Mg O Mg O Mg O Mg O Mg O Mg O Mg O Mg O Mg O Mg O Mg O Mg O Mg O Mg O Mg O Mg O Mg O Mg O Mg O Mg O Mg O Mg O Mg O N Hf S Hf N N Hf S Hf N N Hf S Hf N N Hf S Hf N N Hf S Hf N N Hf S Hf N N Hf S Hf N N Hf S Hf N N Hf S Hf N N Hf S Hf N N Hf S Hf N N Hf S Hf N N Hf S Hf N N Hf S Hf N N Hf S Hf N N Hf S Hf N N Hf S Hf N N Hf S Hf N N Hf S Hf N N Hf S Hf N", "substrate_atoms": 108, "positions_from_the_learned_potential_A": [[-5.92, -5.92, 7.0], [-4.44, -4.44, 6.98], [-4.44, -4.44, 9.09], [-5.92, -5.92, 9.11], [-2.96, -2.96, 11.18], [-4.44, -4.44, 11.2], [-4.44, -4.44, 13.28], [-5.92, -2.96, 13.28], [-5.92, -5.92, 15.37], [-4.44, -4.44, 15.37], [-4.44, -4.44, 17.47], [-2.96, -5.92, 17.47], [-5.92, -5.91, 19.57], [-4.44, -4.45, 19.54], [-4.45, -4.43, 21.66], [-5.94, -5.93, 21.64], [-5.88, -5.84, 23.86], [-4.44, -4.44, 23.66], [-5.92, -2.96, 7.0], [-4.44, -1.48, 6.98], [-4.44, -1.48, 9.09], [-5.92, -2.96, 9.11], [-2.96, -0.0, 11.18], [-4.44, -1.48, 11.2], [-4.44, -1.48, 13.28], [-5.92, -0.0, 13.28], [-5.92, -2.96, 15.37], [-4.44, -1.48, 15.37], [-4.44, -1.48, 17.47], [-2.96, -2.96, 17.47], [-5.92, -2.96, 19.57], [-4.44, -1.48, 19.54], [-4.43, -1.49, 21.68], [-5.92, -2.95, 21.62], [-5.93, -2.9, 23.82], [-4.43, -1.5, 23.74], [-2.96, -5.92, 7.0], [-1.48, -4.44, 6.98], [-1.48, -4.44, 9.09], [-2.96, -5.92, 9.11], [-5.92, -2.96, 11.18], [-1.48, -4.44, 11.2], [-1.48, -4.44, 13.28], [-2.96, -2.96, 13.28], [-2.96, -5.92, 15.37], [-1.48, -4.44, 15.37], [-1.48, -4.44, 17.47], [-5.92, -5.92, 17.47], [-2.96, -5.92, 19.58], [-7.4, -4.44, 19.54], [-7.39, -4.42, 21.68], [-2.92, -5.94, 21.65], [-3.0, -5.91, 23.75], [-7.39, -4.42, 23.74], [-2.96, -2.96, 7.0], [-1.48, -1.48, 6.98], [-1.48, -1.48, 9.09], [-2.96, -2.96, 9.11], [-0.0, -0.0, 11.18], [-1.48, -1.48, 11.2], [-1.48, -1.48, 13.28], [-2.96, -0.0, 13.28], [-2.96, -2.96, 15.37], [-1.48, -1.48, 15.37], [-1.48, -1.48, 17.47], [-5.92, -2.96, 17.47], [-2.96, -2.96, 19.57], [-1.48, -1.47, 19.54], [-1.49, -1.49, 21.66], [-2.96, -2.97, 21.62], [-2.97, -3.02, 23.82], [-1.48, -1.47, 23.66], [-2.96, -0.0, 7.0], [-4.44, -7.4, 6.98], [-4.44, -7.4, 9.09], [-2.96, -0.0, 9.11], [-2.96, -5.92, 11.18], [-4.44, -7.4, 11.2], [-4.44, -7.4, 13.28], [-5.92, -5.92, 13.28], [-5.92, -8.88, 15.37], [-4.44, -7.4, 15.37], [-4.44, -7.4, 17.47], [-0.0, -0.0, 17.47], [-2.96, -0.01, 19.57], [-4.44, -7.4, 19.55], [-4.46, -7.4, 21.67], [-5.94, -8.87, 21.64], [-2.92, -0.08, 23.86], [-4.44, -7.4, 23.66], [-0.0, -0.0, 7.0], [-7.4, -7.4, 6.98], [-7.4, -7.4, 9.09], [-0.0, -0.0, 9.11], [-5.92, -5.92, 11.18], [-7.4, -7.4, 11.2], [-7.4, -7.4, 13.28], [-2.96, -5.92, 13.28], [0.0, 0.0, 15.37], [-7.4, -7.4, 15.37], [-7.4, -7.4, 17.47], [-5.92, -8.88, 17.47], [-5.91, -0.0, 19.58], [-7.4, -7.4, 19.53], [-7.38, -7.4, 21.61], [-8.84, -8.85, 21.65], [-0.04, -0.01, 23.75], [-7.35, -7.4, 24.11], [-4.21, -5.62, 50.62], [-3.24, -7.4, 50.04], [-2.23, -5.62, 48.13], [-4.19, -5.62, 46.22], [-3.23, -7.4, 45.74], [-4.17, -5.62, 44.01], [-3.21, -7.4, 43.53], [-2.22, -5.63, 41.62], [-4.19, -5.62, 39.71], [-3.23, -7.4, 39.23], [-4.17, -5.62, 37.5], [-3.21, -7.4, 37.02], [-2.22, -5.63, 35.11], [-4.19, -5.62, 33.2], [-3.23, -7.4, 32.72], [-4.16, -5.63, 31.0], [-3.21, -7.4, 30.52], [-2.16, -5.61, 28.6], [-4.16, -5.61, 26.86], [-3.29, -7.4, 26.18], [-7.17, -7.4, 50.62], [-3.24, -0.3, 50.04], [-5.19, -7.4, 48.13], [-7.15, -7.4, 46.22], [-3.23, -0.3, 45.74], [-7.13, -7.4, 44.01], [-3.21, -0.3, 43.53], [-5.18, -7.4, 41.62], [-7.15, -7.4, 39.71], [-3.23, -0.3, 39.23], [-7.13, -7.4, 37.5], [-3.21, -0.3, 37.02], [-5.18, -7.4, 35.11], [-7.15, -7.4, 33.2], [-3.23, -0.3, 32.72], [-7.13, -7.4, 31.0], [-3.2, -0.29, 30.53], [-5.17, -7.4, 28.61], [-7.14, -7.4, 26.27], [-3.13, -0.32, 26.08], [-4.21, -2.07, 50.62], [-3.24, -3.85, 50.04], [-2.23, -2.07, 48.13], [-4.19, -2.07, 46.22], [-3.23, -3.85, 45.74], [-4.17, -2.07, 44.01], [-3.21, -3.85, 43.53], [-2.22, -2.08, 41.62], [-4.19, -2.07, 39.71], [-3.23, -3.85, 39.23], [-4.17, -2.07, 37.5], [-3.21, -3.85, 37.02], [-2.22, -2.08, 35.11], [-4.19, -2.07, 33.2], [-3.23, -3.85, 32.72], [-4.15, -2.08, 31.0], [-3.19, -3.86, 30.53], [-2.2, -2.09, 28.61], [-4.17, -2.05, 26.74], [-3.19, -3.81, 26.14], [-1.25, -0.3, 50.62], [-6.2, -2.07, 50.04], [-5.19, -0.3, 48.13], [-1.23, -0.3, 46.22], [-6.19, -2.07, 45.74], [-1.21, -0.3, 44.01], [-6.17, -2.07, 43.53], [-5.18, -0.3, 41.62], [-1.23, -0.3, 39.71], [-6.19, -2.07, 39.23], [-1.21, -0.3, 37.5], [-6.17, -2.07, 37.02], [-5.18, -0.3, 35.11], [-1.23, -0.3, 33.2], [-6.19, -2.07, 32.72], [-1.2, -0.3, 31.0], [-6.15, -2.07, 30.53], [-5.12, -0.32, 28.6], [-1.21, -0.31, 26.86], [-6.15, -2.11, 26.14], [-7.17, -3.85, 50.62], [-6.2, -5.62, 50.04], [-5.19, -3.85, 48.13], [-7.15, -3.85, 46.22], [-6.19, -5.62, 45.74], [-7.13, -3.85, 44.01], [-6.17, -5.62, 43.53], [-5.18, -3.85, 41.62], [-7.15, -3.85, 39.71], [-6.19, -5.62, 39.23], [-7.13, -3.85, 37.5], [-6.17, -5.62, 37.02], [-5.18, -3.85, 35.11], [-7.15, -3.85, 33.2], [-6.19, -5.62, 32.72], [-7.11, -3.85, 31.0], [-6.16, -5.63, 30.53], [-5.16, -3.85, 28.61], [-7.13, -3.87, 26.74], [-6.09, -5.6, 26.08]], "relaxed_positions_A": [[-5.92, -5.92, 7.0], [-4.44, -4.44, 6.98], [-4.44, -4.44, 9.09], [-5.92, -5.92, 9.11], [-2.96, -2.96, 11.18], [-4.44, -4.44, 11.2], [-4.44, -4.44, 13.28], [-5.92, -2.96, 13.28], [-5.92, -5.92, 15.37], [-4.44, -4.44, 15.37], [-4.44, -4.44, 17.47], [-2.96, -5.92, 17.47], [-5.92, -5.91, 19.56], [-4.44, -4.45, 19.57], [-4.45, -4.43, 21.66], [-5.95, -5.93, 21.68], [-5.87, -5.84, 23.85], [-4.44, -4.44, 23.69], [-5.92, -2.96, 7.0], [-4.44, -1.48, 6.98], [-4.44, -1.48, 9.09], [-5.92, -2.96, 9.11], [-2.96, -0.0, 11.18], [-4.44, -1.48, 11.2], [-4.44, -1.48, 13.28], [-5.92, 0.0, 13.28], [-5.92, -2.96, 15.37], [-4.44, -1.48, 15.37], [-4.44, -1.48, 17.47], [-2.96, -2.96, 17.47], [-5.92, -2.96, 19.57], [-4.44, -1.48, 19.56], [-4.43, -1.49, 21.68], [-5.92, -2.95, 21.65], [-5.92, -2.91, 23.8], [-4.43, -1.5, 23.81], [-2.96, -5.92, 7.0], [-1.48, -4.44, 6.98], [-1.48, -4.44, 9.09], [-2.96, -5.92, 9.11], [-5.92, -2.96, 11.18], [-1.48, -4.44, 11.2], [-1.48, -4.44, 13.28], [-2.96, -2.96, 13.28], [-2.96, -5.92, 15.37], [-1.48, -4.44, 15.37], [-1.48, -4.44, 17.47], [-5.92, -5.92, 17.47], [-2.96, -5.92, 19.56], [-7.4, -4.44, 19.56], [-7.39, -4.43, 21.68], [-2.92, -5.94, 21.68], [-3.0, -5.9, 23.74], [-7.39, -4.42, 23.8], [-2.96, -2.96, 7.0], [-1.48, -1.48, 6.98], [-1.48, -1.48, 9.09], [-2.96, -2.96, 9.11], [-0.0, -0.0, 11.18], [-1.48, -1.48, 11.2], [-1.48, -1.48, 13.28], [-2.96, 0.0, 13.28], [-2.96, -2.96, 15.37], [-1.48, -1.48, 15.37], [-1.48, -1.48, 17.47], [-5.92, -2.96, 17.47], [-2.96, -2.96, 19.57], [-1.48, -1.47, 19.57], [-1.49, -1.49, 21.66], [-2.96, -2.97, 21.65], [-2.96, -3.01, 23.8], [-1.48, -1.47, 23.69], [-2.96, -0.0, 7.0], [-4.44, -7.4, 6.98], [-4.44, -7.4, 9.09], [-2.96, -0.0, 9.11], [-2.96, -5.92, 11.18], [-4.44, -7.4, 11.2], [-4.44, -7.4, 13.28], [-5.92, -5.92, 13.28], [-5.92, -8.88, 15.37], [-4.44, -7.4, 15.37], [-4.44, -7.4, 17.47], [0.0, 0.0, 17.47], [-2.96, -0.01, 19.56], [-4.44, -7.4, 19.57], [-4.46, -7.4, 21.67], [-5.95, -8.87, 21.68], [-2.91, -0.08, 23.85], [-4.44, -7.4, 23.69], [-0.0, -0.0, 7.0], [-7.4, -7.4, 6.98], [-7.4, -7.4, 9.09], [-0.0, -0.0, 9.11], [-5.92, -5.92, 11.18], [-7.4, -7.4, 11.2], [-7.4, -7.4, 13.28], [-2.96, -5.92, 13.28], [0.0, 0.0, 15.37], [-7.4, -7.4, 15.37], [-7.4, -7.4, 17.47], [-5.92, -8.88, 17.47], [-5.92, -0.0, 19.56], [-7.4, -7.4, 19.55], [-7.38, -7.4, 21.59], [-8.84, -8.86, 21.68], [-0.04, -0.02, 23.74], [-7.35, -7.4, 24.17], [-4.23, -5.62, 50.67], [-3.26, -7.4, 50.1], [-2.25, -5.62, 48.19], [-4.21, -5.62, 46.28], [-3.25, -7.4, 45.8], [-4.18, -5.62, 44.07], [-3.23, -7.4, 43.59], [-2.24, -5.63, 41.68], [-4.21, -5.62, 39.77], [-3.25, -7.4, 39.29], [-4.18, -5.62, 37.56], [-3.23, -7.4, 37.08], [-2.24, -5.63, 35.17], [-4.21, -5.62, 33.26], [-3.25, -7.4, 32.78], [-4.18, -5.63, 31.05], [-3.23, -7.4, 30.56], [-2.19, -5.59, 28.65], [-4.19, -5.61, 26.89], [-3.31, -7.4, 26.25], [-7.18, -7.4, 50.67], [-3.26, -0.3, 50.1], [-5.21, -7.4, 48.19], [-7.17, -7.4, 46.28], [-3.25, -0.3, 45.8], [-7.14, -7.4, 44.07], [-3.23, -0.3, 43.59], [-5.19, -7.4, 41.68], [-7.16, -7.4, 39.77], [-3.25, -0.3, 39.29], [-7.14, -7.4, 37.56], [-3.23, -0.3, 37.08], [-5.19, -7.4, 35.17], [-7.16, -7.4, 33.26], [-3.25, -0.3, 32.78], [-7.14, -7.4, 31.05], [-3.22, -0.29, 30.57], [-5.19, -7.4, 28.67], [-7.16, -7.4, 26.26], [-3.14, -0.32, 26.13], [-4.23, -2.07, 50.67], [-3.26, -3.85, 50.1], [-2.25, -2.07, 48.19], [-4.21, -2.07, 46.28], [-3.25, -3.85, 45.8], [-4.18, -2.07, 44.07], [-3.23, -3.85, 43.59], [-2.24, -2.08, 41.68], [-4.21, -2.07, 39.77], [-3.25, -3.85, 39.29], [-4.18, -2.07, 37.56], [-3.23, -3.85, 37.08], [-2.24, -2.08, 35.17], [-4.21, -2.07, 33.26], [-3.25, -3.85, 32.78], [-4.17, -2.08, 31.05], [-3.21, -3.86, 30.58], [-2.23, -2.09, 28.65], [-4.18, -2.05, 26.74], [-3.22, -3.82, 26.2], [-1.27, -0.3, 50.67], [-6.22, -2.07, 50.1], [-5.21, -0.3, 48.19], [-1.25, -0.3, 46.28], [-6.21, -2.07, 45.8], [-1.23, -0.3, 44.07], [-6.19, -2.07, 43.59], [-5.19, -0.3, 41.68], [-1.25, -0.3, 39.77], [-6.21, -2.07, 39.29], [-1.23, -0.3, 37.56], [-6.19, -2.07, 37.08], [-5.19, -0.3, 35.17], [-1.25, -0.3, 33.26], [-6.21, -2.07, 32.78], [-1.22, -0.3, 31.05], [-6.17, -2.07, 30.57], [-5.15, -0.33, 28.65], [-1.23, -0.31, 26.89], [-6.18, -2.1, 26.2], [-7.18, -3.85, 50.67], [-6.22, -5.62, 50.1], [-5.21, -3.85, 48.19], [-7.17, -3.85, 46.28], [-6.21, -5.62, 45.8], [-7.14, -3.85, 44.07], [-6.19, -5.62, 43.59], [-5.19, -3.85, 41.68], [-7.16, -3.85, 39.77], [-6.21, -5.62, 39.29], [-7.14, -3.85, 37.56], [-6.19, -5.62, 37.08], [-5.19, -3.85, 35.17], [-7.16, -3.85, 33.26], [-6.21, -5.62, 32.78], [-7.13, -3.85, 31.05], [-6.18, -5.63, 30.57], [-5.19, -3.84, 28.65], [-7.14, -3.87, 26.75], [-6.1, -5.6, 26.13]], "largest_force_eV_per_A": 0.042}, "run_times": ["structure search with the learned potential PET-MAD and D3 (208 atoms): 362 s on 16 vCPUs (AMD EPYC).", "r²SCAN+rVV10 potentials and edges of a bulk crystal in our DFT code, 2 runs (2 to 5 atoms): 5 to 6 s each on 16 vCPUs (AMD EPYC, Intel Xeon).", "HSE06 band edges of a bulk crystal in our DFT code, 2 runs (2 to 5 atoms): 4 to 7 s each on 16 vCPUs (AMD EPYC).", "r²SCAN+rVV10 relaxation of a slab in our DFT code, 3 runs (100 to 208 atoms): 54 to 824 s each on 16 vCPUs (AMD EPYC, Intel Xeon).", "r²SCAN+rVV10 single point of a slab in our DFT code, 3 runs (100 to 208 atoms): 26 to 424 s each on 16 vCPUs (AMD EPYC)."]}